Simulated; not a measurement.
{"property": "energy of a planar fault in a random alloy", "host": "Ru", "host_structure": "hcp", "alloy": "Ru(1−x)W(x) at x = 0.167", "fault": "midpoint of the slip by 1/3[1 -1 0 0] on (0 0 0 1)", "series": ["The midpoint of the slip by 1/3[1 -1 0 0] on (0 0 0 1) in hcp Ru(1−x)W(x)"], "definition": "The energy is the excess over the same cell before it slips, for each unit of area. The midpoint lies at or near the top of the slip's barrier. It's the mean over six planes, each slipped in turn, with no atoms changing places, and so with no segregation. The alloy is taken as random, in the host's structure, and needn't be stable so.", "method": "r²SCAN, with plane waves and PAW, in a leaning periodic cell of 72 atoms with no vacuum, and one fault in its 13 Å. The cell is a special quasirandom one of our own making, with as many guests in each plane, annealed so that their pairs, and the changes in those on slipping, are near a random alloy's. Its volume and c/a and atoms were relaxed. After each slip the atoms and the cell's height relaxed again, with each atomic plane's centre held sideways. The plane waves faded out smoothly about a cutoff of 450 eV, with Gaussian smearing of 0.2 eV, and energies are taken to zero width. It was relaxed on 3×3×2 k-points, and its energy is on 6×6×4. The DFT code's search for lower electronic states ran on each final structure, on the coarser mesh, and included magnetic ones. PBEsol and RPBE repeated every slip as single points on r²SCAN's structures, at 360 and 360 eV. The structures were scaled by 0.996 for PBEsol and 1.011 for RPBE, which brings the pure host to that functional's own volume. There is no spin–orbit coupling, and no vibration or temperature. r²SCAN took 3 such cells, from different seeds, and the energy is their mean. The other methods took the first alone, and add r²SCAN's change from that to the mean. The details below are the first's.", "known_errors": "The energy of slip hasn't been checked against measurements. Denser k-meshes moved three metallic alloys' energies by about 2 mJ/m² or less, which is up to a third of a small one. Six pure metals in this short cell were within 3 mJ/m² of their own records, which is 16% for Ag. Dilute cells from different seeds can be alike, and then understate the error. ", "fault_energy_mJ_per_m2": {"r2SCAN": 812, "PBEsol": 848, "RPBE": 740}, "agreement": "The methods agree on the sign. They span 108, or 14% of their mean size.", "by_cell_r2SCAN_mJ_per_m2": [813, 804, 819], "by_slip_mJ_per_m2": {"r2SCAN": [842, 826, 757, 811, 847, 793], "PBEsol": [879, 860, 794, 845, 882, 835], "RPBE": [767, 754, 690, 740, 770, 726]}, "standard_deviation_of_single_slips_r2SCAN_mJ_per_m2": 34.0, "at_the_fault_r2SCAN": {"on_the_coarser_mesh_mJ_per_m2": 850, "expansion_along_the_normal_ang": 0.1, "bonds_across_a_plane": {"Ru–Ru": {"count": 16.7, "mean_ang": 2.692}, "Ru–W": {"count": 7.7, "mean_ang": 2.697}, "W–W": {"count": 0.7, "mean_ang": 2.743}}}, "before_the_slip_r2SCAN": {"a_ang": 2.727, "c_ang": 4.316, "a_over_the_host's": 1.0085, "bonds_in_the_cell": {"Ru–Ru": {"count": 300.0, "mean_ang": 2.697}, "Ru–W": {"count": 120.0, "mean_ang": 2.697}, "W–W": {"count": 12.0, "mean_ang": 2.797}}, "mean_bader_charges_e": {"W": 0.76, "Ru": -0.15}, "cell_ang": [[8.182, -4.724, 0.0], [0.0, 9.448, 0.0], [0.0, 0.0, 12.949]], "atoms_ang": ["W 1.372 0.818 1.062", "Ru 2.685 3.158 1.048", "Ru 4.101 0.783 1.110", "Ru 5.440 3.134 1.071", "Ru 6.832 0.790 1.076", "W -0.043 7.835 1.084", "Ru 1.373 5.506 1.085", "Ru 2.729 -1.590 1.107", "Ru 4.094 5.536 1.075", "Ru 5.445 -1.583 1.067", "Ru 6.823 -3.941 1.055", "Ru -0.004 3.170 1.088", "Ru 2.734 1.578 3.276", "W 4.058 3.899 3.134", "Ru 5.454 1.570 3.226", "Ru 6.827 3.929 3.253", "Ru 0.017 6.304 3.240", "Ru 1.365 -0.789 3.244", "Ru 2.721 6.297 3.245", "Ru 4.076 -0.805 3.216", "W 5.499 -3.136 3.214", "Ru 6.820 -0.792 3.254", "Ru 0.005 1.598 3.243", "Ru 1.334 3.937 3.232", "Ru 1.347 0.801 5.372", "Ru 2.715 3.165 5.393", "Ru 4.086 0.787 5.380", "W 5.485 3.145 5.403", "Ru 6.824 0.801 5.397", "Ru -0.002 7.856 5.375", "Ru 1.350 5.497 5.390", "Ru 2.743 -1.583 5.410", "W 4.077 5.557 5.463", "Ru 5.450 -1.564 5.391", "Ru 6.830 -3.935 5.425", "Ru 0.013 3.152 5.394", "W 2.707 1.603 7.485", "Ru 4.090 3.925 7.583", "W 5.507 1.558 7.631", "Ru 6.852 3.926 7.557", "Ru 0.004 6.305 7.551", "Ru 1.363 -0.785 7.539", "Ru 2.727 6.288 7.563", "Ru 4.102 -0.813 7.537", "Ru 5.458 -3.138 7.556", "Ru 6.829 -0.808 7.541", "Ru 0.017 1.588 7.558", "Ru 1.349 3.935 7.553", "W 1.337 0.818 9.783", "Ru 2.699 3.153 9.724", "Ru 4.069 0.771 9.720", "Ru 5.461 3.165 9.705", "Ru 6.842 0.772 9.715", "Ru -0.018 7.854 9.714", "Ru 1.355 5.492 9.714", "W 2.743 -1.620 9.633", "Ru 4.102 5.519 9.715", "Ru 5.448 -1.581 9.716", "Ru 6.808 -3.937 9.709", "Ru -0.002 3.158 9.708", "Ru 2.737 1.602 11.870", "Ru 4.072 3.942 11.884", "W 5.496 1.602 11.853", "Ru 6.824 3.937 11.844", "Ru 0.021 6.304 11.865", "Ru 1.358 -0.795 11.867", "Ru 2.731 6.313 11.859", "W 4.081 -0.815 11.936", "Ru 5.464 -3.168 11.867", "Ru 6.824 -0.790 11.866", "Ru -0.013 1.614 11.882", "Ru 1.345 3.938 11.867"]}, "run_times": ["r²SCAN relaxation of the perfect crystal, in the DFT code (2 atoms): 19 s on 8 vCPUs (AMD EPYC).", "r²SCAN relaxation and single point of the perfect alloy, in the DFT code, 3 runs (72 atoms): 713 to 870 s each on 16 vCPUs (AMD EPYC).", "r²SCAN relaxation and single point of the alloy, slipped on one plane, in the DFT code, 18 runs (72 atoms): 605 to 901 s each on 16 vCPUs (AMD EPYC).", "PBEsol search for the perfect crystal's volume, in the DFT code (2 atoms): 7 s on 8 vCPUs (AMD EPYC).", "PBEsol single points on r²SCAN's structures, in the DFT code, 7 runs (72 atoms): 187 to 348 s each on 16 vCPUs (AMD EPYC).", "RPBE search for the perfect crystal's volume, in the DFT code (2 atoms): 9 s on 8 vCPUs (AMD EPYC).", "RPBE single points on r²SCAN's structures, in the DFT code, 7 runs (72 atoms): 198 to 272 s each on 16 vCPUs (AMD EPYC)."]}